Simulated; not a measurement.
{"material": "I4/mmm MoSi₂(101) on C2/c Ba₂ZnO₃(001)", "family": "metals on semiconductors and insulators", "design": {"substrate": "Ba2ZnO3", "film": "MoSi2", "fit": 1}, "method": "One abrupt interface between two stoichiometric slabs in vacuum, at 0 K, with the film strained to the substrate. Each crystal was relaxed beforehand in r²SCAN+rVV10 in VASP. The learned potential PET-MAD ranked its faces and endings, and with D3 chose the arrangement, and but for a ferromagnet set the film's thinning and inner displacements and each slab's far face, which DFT holds as they are. r²SCAN+rVV10 in our DFT code (PAW, 480 eV, dipole correction) relaxed up to 6 Å on each side of the interface, and the same atoms of each slab alone, for up to three pairs of endings. The values are those of the pair with the highest work of separation less what its two cuts cost in the potential. Band edges are those of the unstrained bulk crystals in HSE06, plus any spin–orbit shift from r²SCAN in VASP, lined up by the atoms' potentials in each slab's middle, and followed to the interface along any field there.", "check_against_measurements": {"summary": "The barriers were compared with published measurements on 249 pairs, whatever face was measured and with a pair's two barriers related by its measured gap, and were 0.45 eV off for electrons and 0.53 for holes (root mean square), with the largest misses on wide gaps. Their differences between two substrates under one metal beat predicting none, though for electrons only narrowly without the gaps of over 5 eV, but those between two metals on one substrate didn't: they were 0.44 eV off against 0.38, though 70% of those measured at 0.2 eV or more had the right sign. The works were compared with those of 62 pairs, mostly from liquid drops on ceramics or glass and then raised by 28% (the median by which the solid metals' calculated surface energies exceed their liquids' measured surface tensions), and were 0.76 J/m² too high on average, most of all on nitrides, SiC and diamond, and their differences were worse than predicting none (1.04 against 0.54 J/m²). The dipole is unchecked. Where two metals' barriers were calculated to differ by 0.65 eV or more, the measured difference was typically a third of that, so a ranking of metals is the calculation's, and may not hold in real contacts. The 25 electron barriers that were calculated at 0.6 eV or less, with 1.5 eV or more for holes, were 0.5 eV too low on average. About a fifth of the library was added after this comparison: most of its magnets, ordered alloys and semimetals, every crystal of over 24 atoms, and those with Pr, Nd or a noble gas. Eleven electron barriers with those metals, seven of them Cr's, were then 0.77 eV off, or 0.43 without Cr on BN, which was 2.2 eV too low. Three more were stopped unfinished.", "properties": {"electron barrier": {"bar": "missed, with an error in a change of substrate of 0.63 eV, against a bar of 0.40 and 1.31 for predicting no change", "least_change_taken_as_resolved": "0.65 eV"}, "hole barrier": {"bar": "missed, with an error in a change of substrate of 0.80 eV, against a bar of 0.40 and 1.71 for predicting no change", "least_change_taken_as_resolved": "0.8 eV"}}, "failed": {"a barrier's change between two metals on one substrate": "an error of 0.44 eV, against a bar of 0.40 and 0.38 for predicting no change", "work of separation": "an error in a change of 1.04 J/m², against a bar of 0.45 and 0.54 for predicting no change"}}, "known_limit": "Against measurements of liquid metals on crystals with a gap, this method's works of separation did worse than predicting no change. They are those of ideal, clean faces, and can be many times the measured ones, above all on diamond, SiC and nitrides. Our DFT code often warns that a k-mesh, which is shifted off Γ, lacks the crystal's symmetry. For 107 bulk crystals with that warning, the HSE06 gaps were within 0.1 eV of VASP's. Its effect on the slabs is untested.", "warnings": ["Nothing tests whether the two crystals would react, or whether this interface could be grown. Other faces, endings or oxygen contents can give very different values."], "caution": "Some of these results are doubtful; see the notes after them.", "substrate": {"formula": "Ba2ZnO3", "space_group": "C2/c", "lattice_lengths_A": [5.803, 11.328, 12.557], "face": "(001)", "cells_in_the_ending": 1, "outer_planes_before_relaxing": "O, Ba at 0.5 Å, BaO at 1.4 Å, Zn at 1.6 Å", "hse06_gap_eV": 4.47, "spin_orbit_coupling_included": true, "bare_ionisation_energy_eV": 5.2, "bare_electron_affinity_eV": 0.74}, "film": {"formula": "MoSi2", "space_group": "I4/mmm", "lattice_lengths_A": [3.198, 3.198, 7.817], "face": "(101)", "cells_in_the_ending": 1, "outer_planes_before_relaxing": "Si, Mo at 1.0 Å, Si at 2.0 Å, Si at 3.0 Å", "bare_work_function_eV": 5.13}, "fit": "5 cells of MoSi₂(101) on 2 of Ba₂ZnO₃(001), with [1-3-1] along [1-10], in 65.7 Å² and 132 atoms; the film is strained by +0.4% and −3.0% in the plane and +0.8% along its normal", "values": {"electron_barrier_eV": 1.59, "hole_barrier_eV": 2.88, "work_of_separation_J_per_m2": 1.41, "shortest_distance_across_A": 1.68, "interface_dipole_eV": 2.8}, "standard_errors": {}, "definitions": {"electron_barrier_eV": "The substrate's conduction edge less the Fermi level.", "hole_barrier_eV": "The Fermi level less the substrate's valence edge.", "work_of_separation_J_per_m2": "The energy to part the interface into two relaxed slabs, with the film still strained.", "shortest_distance_across_A": "The shortest distance between an atom of the substrate and one of the film.", "interface_dipole_eV": "How far joining raises the film's levels against the substrate's, from where a common vacuum level puts them."}, "search": ["the learned potential PET-MAD, with D3's dispersion, relaxed 32 placings, and has a work of separation of 1.44 J/m² for this one", "Ba₂ZnO₃ ends, before relaxing and in one cell of its face, in O, Ba at 0.5 Å, BaO at 1.4 Å, Zn at 1.6 Å", "MoSi₂ ends, before relaxing and in one cell of its face, in Si, Mo at 1.0 Å, Si at 2.0 Å, Si at 3.0 Å"], "other_endings": [], "bonding": "shortest distance across 1.68 Å (Si–O, the film's atom first); contacts within 1.17 times their covalent radii and 0.7 Å of both atoms' shortest: Si–O 3.0 per nm² at 1.68–1.72 Å, Si–Ba 6.1 per nm² at 3.00–3.51 Å, Mo–Ba 4.6 per nm² at 3.80–4.01 Å", "structure": {"cell_A": [[-2.901, 5.664, 0.0], [-8.704, -5.664, 0.0], [0.0, 0.0, 44.8]], "symbols": "O Ba O Ba Zn O O Zn Ba O Ba O O Ba O Ba Zn O O Zn Ba O Ba O O Ba O Ba Zn O O Zn Ba O Ba O O Ba O Ba Zn O O Zn Ba O Ba O O Ba O Ba Zn O O Zn Ba O Ba O O Ba O Ba Zn O O Zn Ba O Ba O Si Mo Si Si Mo Si Si Mo Si Si Mo Si Si Mo Si Si Mo Si Si Mo Si Si Mo Si Si Mo Si Si Mo Si Si Mo Si Si Mo Si Si Mo Si Si Mo Si Si Mo Si Si Mo Si Si Mo Si Si Mo Si Si Mo Si Si Mo Si", "substrate_atoms": 72, "positions_from_the_learned_potential_A": [[-8.0, -1.31, 7.27], [-2.62, 4.28, 7.58], [-2.89, 1.95, 8.43], [-8.38, -3.34, 8.64], [-2.55, 0.02, 8.6], [-0.9, -0.05, 9.73], [-9.64, -1.09, 9.76], [-5.1, -0.02, 10.85], [-2.22, 2.31, 11.03], [-7.75, -3.75, 11.24], [-8.01, -1.18, 11.95], [-2.36, 4.55, 12.49], [-2.06, 1.12, 13.35], [-5.1, 1.18, 13.86], [-8.3, -1.94, 14.58], [-2.2, 3.34, 14.83], [-8.01, -0.02, 14.96], [-6.37, -0.03, 16.05], [-3.47, 1.08, 16.05], [-10.54, -0.02, 17.14], [-7.64, -2.33, 17.27], [-10.24, -1.94, 17.52], [-1.84, 1.18, 18.24], [-4.89, 1.12, 18.75], [-7.48, -1.12, 19.62], [-10.56, -1.18, 20.14], [-1.99, 1.89, 20.71], [-7.86, -3.34, 21.03], [-1.87, 0.02, 21.31], [-0.29, -0.1, 22.45], [-8.89, -0.91, 22.33], [-4.29, 0.13, 23.48], [-1.1, 1.9, 24.29], [-3.48, 1.82, 23.41], [-7.29, -1.09, 24.36], [-10.34, -1.23, 24.94], [-2.2, -1.31, 7.27], [-5.53, -1.38, 7.58], [-5.79, -3.72, 8.43], [-5.47, 2.32, 8.64], [-8.35, 0.02, 8.6], [-6.7, -0.05, 9.73], [-3.84, -1.09, 9.76], [-10.9, -0.02, 10.85], [-8.02, 2.31, 11.03], [-4.85, 1.92, 11.24], [-2.21, -1.18, 11.95], [-5.27, -1.12, 12.49], [-7.86, 1.12, 13.35], [-8.0, -4.49, 13.86], [-5.4, 3.73, 14.58], [-5.1, -2.33, 14.83], [-2.21, -0.02, 14.96], [-0.57, -0.03, 16.05], [-9.27, 1.08, 16.05], [-4.73, -0.02, 17.14], [-4.74, 3.34, 17.27], [-4.44, -1.94, 17.52], [-7.64, 1.18, 18.24], [-7.79, -4.55, 18.75], [-4.58, 4.55, 19.62], [-4.72, -1.21, 20.08], [-7.93, 1.95, 20.85], [-4.57, 2.28, 21.01], [-7.59, 0.04, 21.19], [-5.99, 0.17, 22.42], [-3.2, -1.19, 22.44], [-10.18, 0.09, 23.38], [-7.46, 2.34, 23.33], [-7.06, -3.63, 23.52], [-4.22, 3.9, 24.28], [-5.03, -0.06, 25.4], [-8.04, -3.72, 37.53], [-7.21, -1.44, 36.58], [-6.38, -3.68, 35.68], [-5.54, -1.41, 34.69], [-7.61, -2.53, 33.67], [-9.68, 0.87, 32.69], [-5.95, -2.56, 31.7], [-8.03, -3.69, 30.74], [-7.19, -1.43, 29.71], [-6.33, -3.7, 28.75], [-8.42, -0.28, 27.85], [-7.64, -2.59, 26.99], [-8.04, 0.82, 37.53], [-4.31, -2.57, 36.58], [-6.38, 0.85, 35.68], [-5.54, 3.12, 34.69], [-7.61, 2.0, 33.67], [-6.78, -0.26, 32.69], [-5.95, 1.98, 31.69], [-8.02, 0.85, 30.73], [-4.28, -2.55, 29.7], [-6.34, 0.83, 28.68], [-5.54, -1.46, 27.79], [-7.61, 1.97, 26.81], [-2.23, -1.45, 37.53], [-1.41, 0.83, 36.58], [-3.48, 4.25, 35.68], [-8.44, -4.81, 34.69], [-1.81, -0.26, 33.67], [-3.88, 3.14, 32.69], [-3.06, 5.38, 31.7], [-2.23, -1.42, 30.72], [-1.41, 0.86, 29.71], [-3.45, 4.25, 28.69], [-2.65, 2.01, 27.79], [-1.83, -0.19, 26.92], [-5.13, -0.32, 37.53], [-4.31, 1.96, 36.58], [-3.48, -0.28, 35.68], [-2.64, 1.99, 34.69], [-4.71, 0.87, 33.67], [-3.88, -1.4, 32.69], [-3.06, 0.85, 31.69], [-5.13, -0.29, 30.71], [-4.3, 2.01, 29.68], [-3.5, -0.27, 28.71], [-5.55, 3.14, 27.79], [-4.67, 0.93, 26.7], [-2.23, 3.08, 37.53], [-10.12, -0.31, 36.58], [-9.28, -2.55, 35.68], [-8.44, -0.28, 34.69], [-10.51, -1.4, 33.67], [-9.68, -3.66, 32.69], [-8.86, -1.42, 31.7], [-2.24, 3.12, 30.72], [-10.1, -0.27, 29.71], [-9.31, -2.53, 28.74], [-8.45, -4.78, 27.85], [-10.44, -1.27, 26.64]], "relaxed_positions_A": [[-8.0, -1.31, 7.27], [-2.62, 4.28, 7.58], [-2.89, 1.95, 8.43], [-8.38, -3.34, 8.64], [-2.55, 0.02, 8.6], [-0.9, -0.05, 9.73], [-9.64, -1.09, 9.76], [-5.1, -0.02, 10.85], [-2.22, 2.31, 11.03], [-7.75, -3.75, 11.24], [-8.01, -1.18, 11.95], [-2.36, 4.55, 12.49], [-2.06, 1.12, 13.35], [-5.1, 1.18, 13.86], [-8.3, -1.94, 14.58], [-2.2, 3.34, 14.83], [-8.01, -0.02, 14.96], [-6.37, -0.03, 16.05], [-3.47, 1.08, 16.05], [-10.54, -0.02, 17.14], [-7.64, -2.33, 17.27], [-10.24, -1.94, 17.52], [-1.84, 1.18, 18.24], [-4.89, 1.12, 18.75], [-7.48, -1.12, 19.62], [-10.55, -1.17, 20.16], [-2.0, 1.9, 20.72], [-7.83, -3.33, 21.05], [-1.87, 0.03, 21.3], [-0.25, -0.04, 22.41], [-8.88, -0.94, 22.31], [-4.31, 0.13, 23.52], [-1.13, 1.94, 24.17], [-3.58, 1.85, 23.41], [-7.26, -1.15, 24.34], [-10.31, -1.24, 24.89], [-2.2, -1.31, 7.27], [-5.53, -1.38, 7.58], [-5.79, -3.72, 8.43], [-5.47, 2.32, 8.64], [-8.35, 0.02, 8.6], [-6.7, -0.05, 9.73], [-3.84, -1.09, 9.76], [-10.9, -0.02, 10.85], [-8.02, 2.31, 11.03], [-4.85, 1.92, 11.24], [-2.21, -1.18, 11.95], [-5.27, -1.12, 12.49], [-7.86, 1.12, 13.35], [-8.0, -4.49, 13.86], [-5.4, 3.73, 14.58], [-5.1, -2.33, 14.83], [-2.21, -0.02, 14.96], [-0.57, -0.03, 16.05], [-9.27, 1.08, 16.05], [-4.73, -0.02, 17.14], [-4.74, 3.34, 17.27], [-4.44, -1.94, 17.52], [-7.64, 1.18, 18.24], [-7.79, -4.55, 18.75], [-4.58, 4.55, 19.62], [-4.73, -1.2, 20.12], [-7.9, 1.96, 20.83], [-4.61, 2.29, 21.03], [-7.6, 0.05, 21.19], [-5.98, 0.16, 22.4], [-3.2, -1.15, 22.45], [-10.14, 0.1, 23.39], [-7.4, 2.31, 23.39], [-6.99, -3.63, 23.49], [-4.19, 3.98, 24.27], [-5.06, -0.1, 25.46], [-8.05, -3.72, 37.51], [-7.23, -1.44, 36.56], [-6.39, -3.68, 35.66], [-5.55, -1.41, 34.67], [-7.62, -2.53, 33.65], [-9.7, 0.87, 32.67], [-5.96, -2.54, 31.67], [-8.04, -3.67, 30.7], [-7.2, -1.41, 29.66], [-6.35, -3.69, 28.69], [-8.42, -0.24, 27.79], [-7.66, -2.56, 26.97], [-8.05, 0.81, 37.51], [-4.32, -2.57, 36.56], [-6.39, 0.85, 35.66], [-5.55, 3.12, 34.67], [-7.62, 2.0, 33.65], [-6.79, -0.26, 32.67], [-5.96, 1.99, 31.67], [-8.03, 0.86, 30.69], [-4.3, -2.54, 29.66], [-6.33, 0.85, 28.62], [-5.53, -1.42, 27.72], [-7.6, 1.99, 26.79], [-2.24, -1.45, 37.51], [-1.42, 0.82, 36.56], [-3.49, 4.25, 35.66], [-8.46, -4.81, 34.67], [-1.82, -0.26, 33.65], [-3.89, 3.13, 32.67], [-3.06, 5.39, 31.67], [-2.24, -1.4, 30.68], [-1.42, 0.87, 29.68], [-3.46, 4.26, 28.62], [-2.66, 2.04, 27.74], [-1.86, -0.14, 26.9], [-5.15, -0.32, 37.51], [-4.32, 1.96, 36.56], [-3.49, -0.28, 35.66], [-2.65, 1.99, 34.67], [-4.72, 0.87, 33.65], [-3.89, -1.4, 32.67], [-3.07, 0.86, 31.67], [-5.13, -0.28, 30.67], [-4.31, 2.02, 29.67], [-3.52, -0.26, 28.66], [-5.55, 3.16, 27.72], [-4.65, 0.98, 26.67], [-2.24, 3.08, 37.51], [-10.13, -0.31, 36.56], [-9.29, -2.55, 35.66], [-8.46, -0.28, 34.67], [-10.52, -1.4, 33.65], [-9.7, -3.66, 32.67], [-8.86, -1.4, 31.67], [-2.24, 3.13, 30.7], [-10.12, -0.27, 29.67], [-9.34, -2.5, 28.68], [-8.47, -4.75, 27.79], [-10.43, -1.19, 26.61]], "largest_force_eV_per_A": 0.01}, "notes_on_the_results": {"warnings": ["The interface has rearranged, moving an atom of O in Ba₂ZnO₃ by 1.2 Å. The work includes that, and another search could end elsewhere."]}, "run_times": ["structure search with the learned potential PET-MAD and D3 (132 atoms): 264 s on 16 vCPUs (AMD EPYC).", "r²SCAN+rVV10 potentials and edges of a bulk crystal in our DFT code (24 atoms): 14 s on 16 vCPUs (AMD EPYC).", "HSE06 band edges of a bulk crystal in our DFT code (24 atoms): 9 s on 60 vCPUs (AMD EPYC).", "r²SCAN+rVV10 relaxation of a slab in our DFT code, 3 runs (60 to 132 atoms): 34 to 481 s each on 16 vCPUs (AMD EPYC, Intel Xeon).", "r²SCAN+rVV10 single point of a slab in our DFT code, 3 runs (60 to 132 atoms): 27 to 280 s each on 16 vCPUs (AMD EPYC)."]}